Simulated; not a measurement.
{"material": "Pm-3m Ba₃SnO(110) on R-3 Ba₂BiSbO₆(10-14)", "family": "metals on semiconductors and insulators", "design": {"substrate": "Ba2BiSbO6", "film": "Ba3SnO", "fit": 1}, "method": "One abrupt interface between two stoichiometric slabs in vacuum, at 0 K, with the film strained to the substrate. Indices are on the axes of each space group's standard setting. Each crystal was relaxed beforehand in r²SCAN+rVV10 in VASP. The learned potential PET-MAD ranked its faces and endings, and with D3 chose the arrangement, and but for magnetic metals and some other magnets set the film's thinning and inner displacements and each slab's far face, which DFT holds as they are. r²SCAN+rVV10 in our DFT code (PAW, 480 eV, dipole correction) relaxed up to 6 Å on each side of the interface, and the same atoms of each slab alone, for up to three pairs of endings. The values are those of the pair with the highest work of separation less the cost of its two cuts, which is the potential's less what the bare slabs gain in DFT. Band edges are those of the unstrained bulk crystals in HSE06, plus any spin–orbit shift, lined up by the atoms' potentials in each slab's middle, and followed to the interface along any field there. The spin–orbit shifts of Ba₂BiSbO₆ are HSE06's own, on that build. They're how far the whole zone's edges move, against the mean potential, when the coupling is turned on.", "check_against_measurements": {"summary": "The barriers were compared with published measurements on 249 pairs, whatever face was measured and with a pair's two barriers related by its measured gap, and were 0.45 eV off for electrons and 0.53 for holes (root mean square), with the largest misses on wide gaps. Their differences between two substrates under one metal beat predicting none, though for electrons only narrowly without the gaps of over 5 eV, but those between two metals on one substrate didn't: they were 0.44 eV off against 0.38, though 70% of those measured at 0.2 eV or more had the right sign. The works were compared with those of 62 pairs, mostly from liquid drops on ceramics or glass and then raised by 28% (the median by which the solid metals' calculated surface energies exceed their liquids' measured surface tensions), and were 0.76 J/m² too high on average, most of all on nitrides, SiC and diamond, and their differences were worse than predicting none (1.04 against 0.54 J/m²). The dipole is unchecked. Where two metals' barriers were calculated to differ by 0.65 eV or more, the measured difference was typically a third of that, so a ranking of metals is the calculation's, and may not hold in real contacts. The 25 electron barriers that were calculated at 0.6 eV or less, with 1.5 eV or more for holes, were 0.5 eV too low on average. About a fifth of the library was added after this comparison: most of its magnets, ordered alloys and semimetals, every crystal of over 24 atoms, and those with Pr, Nd or a noble gas. Eleven electron barriers with those metals, seven of them Cr's, were then 0.77 eV off, or 0.43 without Cr on BN, which was 2.2 eV too low. Three more were stopped unfinished.", "properties": {"electron barrier": {"bar": "missed, with an error in a change of substrate of 0.63 eV, against a bar of 0.40 and 1.31 for predicting no change", "least_change_taken_as_resolved": "0.65 eV"}, "hole barrier": {"bar": "missed, with an error in a change of substrate of 0.80 eV, against a bar of 0.40 and 1.71 for predicting no change", "least_change_taken_as_resolved": "0.8 eV"}}, "failed": {"a barrier's change between two metals on one substrate": "an error of 0.44 eV, against a bar of 0.40 and 0.38 for predicting no change", "work of separation": "an error in a change of 1.04 J/m², against a bar of 0.45 and 0.54 for predicting no change"}}, "known_limit": "Against measurements of liquid metals on crystals with a gap, this method's works of separation did worse than predicting no change. They are those of ideal, clean faces, and can be many times the measured ones, above all on diamond, SiC and nitrides.", "warnings": ["Nothing tests how far the two crystals would react in time, or whether this interface could be grown. Other faces, endings or oxygen contents can give very different values."], "caution": "Some of these results are doubtful; see the notes after them.", "substrate": {"formula": "Ba2BiSbO6", "space_group": "R-3", "lattice_lengths_A": [6.066, 6.066, 14.669], "face": "(10-14)", "cells_in_the_ending": 1, "outer_planes_before_relaxing": "O₂, Ba₂BiSbO₂ at 1.7 Å (the cut goes through a plane of O₃, and leaves it partly filled, with O₂)", "on_the_relaxed_bare_face": "each element's outermost atom lies at a depth of 0.0 Å for O, 0.8 Å for Bi, 1.1 Å for Ba and 1.2 Å for Sb", "hse06_gap_eV": 2.59, "r2scan_rvv10_gap_without_spin_orbit_coupling_eV": 2.34, "spin_orbit_coupling_included": true, "bare_ionisation_energy_eV": 5.73, "bare_electron_affinity_eV": 3.13}, "film": {"formula": "Ba3SnO", "space_group": "Pm-3m", "lattice_lengths_A": [5.438, 5.438, 5.438], "face": "(110)", "cells_in_the_ending": 1, "outer_planes_before_relaxing": "Ba, BaSnO at 1.9 Å (the cut goes through a plane of Ba₂, and leaves it partly filled, with Ba)", "on_the_relaxed_bare_face": "each element's outermost atom lies at a depth of 0.0 Å for Ba, 1.4 Å for O and 1.8 Å for Sn", "note": "The lattice lengths are the unstrained crystal's, and the bare levels the strained film's.", "bare_work_function_eV": 1.95}, "fit": "4 cells of Ba₃SnO(110) on 3 of Ba₂BiSbO₆(10-14), with [001] along [3-2-1-1], in 155.4 Å² and 240 atoms; the film is strained by −3.4% and −3.8% in the plane and +2.6% along its normal", "values": {"electron_barrier_eV": 0.23, "hole_barrier_eV": 2.36, "work_of_separation_J_per_m2": 1.17, "shortest_distance_across_A": 2.44, "interface_dipole_eV": -1.42}, "standard_errors": {}, "definitions": {"electron_barrier_eV": "The substrate's conduction edge less the Fermi level.", "hole_barrier_eV": "The Fermi level less the substrate's valence edge.", "work_of_separation_J_per_m2": "The energy to part the interface into two relaxed slabs, with the film still strained.", "shortest_distance_across_A": "The shortest distance between an atom of the substrate and one of the film.", "interface_dipole_eV": "How far joining raises the film's levels against the substrate's, from where a common vacuum level puts them."}, "search": ["the learned potential PET-MAD, with D3's dispersion, relaxed 32 placings of 2 pairs of endings, and has a work of separation of 1.10 J/m² for this one", "Ba₂BiSbO₆ ends, before relaxing and in one cell of its face, in O₂, Ba₂BiSbO₂ at 1.7 Å (the cut goes through a plane of O₃, and leaves it partly filled, with O₂)", "Ba₃SnO ends, before relaxing and in one cell of its face, in Ba, BaSnO at 1.9 Å (the cut goes through a plane of Ba₂, and leaves it partly filled, with Ba)"], "other_endings": ["in the same DFT with Ba₂BiSbO₆ ending in O₂, Ba₂BiSbO₂ at 1.5 Å, O₃ at 2.9 Å (the cut goes through a plane of O₄, and leaves it partly filled, with O₂), which ranks 0.07 J/m² behind: electron barrier 0.36 eV, hole barrier 2.24 eV, dipole −1.46 eV and work of separation 1.03 J/m², with a bare ionisation energy of 5.64 eV for Ba₂BiSbO₆ and Ba–O nearest across (its joined cell's furthest atom, of O, moved 2.05 Å; less sure, for a rearranged joined cell and the start of a reaction or of mixing)"], "bonding": "shortest distance across 2.44 Å (Ba–O, the film's atom first); contacts within 1.17 times their covalent radii and 0.7 Å of both atoms' shortest: Ba–O 7.1 per nm² at 2.44–3.12 Å, Ba–Ba 0.6 per nm² at 3.55 Å", "structure": {"cell_A": [[6.066, 8.542, 0.0], [-12.132, 8.542, 0.0], [0.0, 0.0, 44.8]], "symbols": "O O O Ba Bi Sb Ba O O O O O O Ba Bi Sb Ba O O O O O O Ba Bi Sb Ba O O O O O O Ba Bi Sb Ba O O O O O O Ba Bi Sb Ba O O O O O O Ba Bi Sb Ba O O O O O O Ba Bi Sb Ba O O O O O O Ba Bi Sb Ba O O O O O O Ba Bi Sb Ba O O O O O O Ba Bi Sb Ba O O O O O O Ba Bi Sb Ba O O O O O O Ba Bi Sb Ba O O O O O O Ba Bi Sb Ba O O O O O O Ba Bi Sb Ba O O O O O O Ba Bi Sb Ba O O O O O O Ba Bi Sb Ba O O O O O O Ba Bi Sb Ba O O O O O O Ba Bi Sb Ba O O O Ba Ba Sn O Ba Ba Ba Sn O Ba Ba Ba Sn O Ba Ba Ba Sn O Ba Ba Ba Sn O Ba Ba Ba Sn O Ba Ba Ba Sn O Ba Ba Ba Sn O Ba Ba Ba Sn O Ba Ba Ba Sn O Ba Ba Ba Sn O Ba Ba Ba Sn O Ba", "substrate_atoms": 180, "positions_from_the_learned_potential_A": [[-0.67, 12.66, 7.22], [-10.44, 8.34, 7.26], [-2.87, 10.39, 8.49], [0.4, 10.58, 8.3], [-2.52, 12.67, 8.06], [-8.98, 8.39, 8.47], [-5.74, 6.27, 8.3], [-8.7, 6.41, 8.48], [-10.03, 8.31, 10.11], [-1.55, 12.55, 9.98], [-1.05, 8.48, 9.09], [-4.68, 12.82, 9.98], [-6.31, 6.14, 11.37], [-3.02, 14.64, 11.33], [-5.98, 8.41, 11.36], [-0.02, 12.69, 11.33], [-3.02, 10.62, 11.33], [-5.84, 10.7, 11.35], [-1.54, 12.47, 12.61], [-10.35, 8.23, 12.81], [-4.82, 12.87, 12.9], [-1.5, 8.63, 13.1], [-3.32, 10.41, 14.34], [-0.0, 10.58, 14.35], [-3.03, 12.7, 14.36], [-9.1, 8.43, 14.36], [-6.07, 6.29, 14.37], [-8.81, 6.46, 14.38], [-10.64, 8.23, 15.62], [-1.25, 12.53, 15.82], [-1.78, 8.64, 15.9], [-4.53, 12.94, 16.11], [-6.35, 6.18, 17.35], [-3.03, 14.88, 17.36], [-6.07, 8.47, 17.37], [-0.0, 12.74, 17.37], [-3.03, 10.6, 17.38], [-5.78, 10.76, 17.39], [-1.54, 12.54, 18.63], [-10.35, 8.3, 18.83], [-4.82, 12.95, 18.91], [-1.5, 8.71, 19.11], [-3.29, 10.5, 20.35], [-0.01, 10.67, 20.37], [-3.03, 12.8, 20.3], [-9.08, 8.48, 20.34], [-6.02, 6.41, 20.36], [-8.77, 6.51, 20.37], [-10.42, 8.32, 21.77], [-1.57, 12.67, 22.09], [-1.53, 8.85, 21.78], [-4.69, 13.18, 22.27], [-6.2, 6.27, 23.1], [-8.92, 6.44, 23.21], [-6.15, 8.54, 23.49], [-6.19, 12.74, 23.48], [-3.11, 10.66, 23.06], [-5.8, 10.69, 23.11], [-1.38, 13.08, 24.97], [-2.23, 8.63, 24.55], [-6.74, 12.66, 7.22], [1.7, 8.34, 7.26], [-8.94, 10.39, 8.49], [-5.67, 10.58, 8.3], [-8.58, 12.67, 8.06], [3.16, 8.39, 8.47], [-5.74, 14.81, 8.3], [3.43, 6.41, 8.48], [2.1, 8.31, 10.11], [-7.62, 12.55, 9.98], [-7.12, 8.48, 9.09], [1.39, 4.28, 9.98], [-6.31, 14.68, 11.37], [3.05, 6.1, 11.33], [-5.98, 16.95, 11.36], [-6.08, 12.69, 11.33], [-9.09, 10.62, 11.33], [0.23, 2.16, 11.35], [-7.6, 12.47, 12.61], [1.78, 8.23, 12.81], [1.25, 4.33, 12.9], [-7.56, 8.63, 13.1], [-9.39, 10.41, 14.34], [-6.07, 10.58, 14.35], [-9.1, 12.7, 14.36], [3.03, 8.43, 14.36], [-6.07, 14.83, 14.37], [3.32, 6.46, 14.38], [1.5, 8.23, 15.62], [-7.32, 12.53, 15.82], [-7.85, 8.64, 15.9], [1.54, 4.4, 16.11], [-6.35, 14.72, 17.35], [3.03, 6.34, 17.36], [-6.07, 17.01, 17.37], [-6.07, 12.74, 17.37], [-9.1, 10.6, 17.38], [0.29, 2.22, 17.39], [-7.6, 12.54, 18.63], [1.78, 8.3, 18.83], [1.25, 4.41, 18.91], [-7.56, 8.71, 19.11], [-9.31, 10.47, 20.4], [-6.09, 10.64, 20.35], [-9.12, 12.78, 20.31], [3.04, 8.52, 20.37], [-6.07, 15.0, 20.48], [3.31, 6.53, 20.45], [1.61, 8.43, 21.72], [-7.55, 12.54, 22.05], [-7.57, 8.62, 21.85], [1.3, 4.24, 22.15], [-6.85, 14.78, 23.57], [2.65, 6.37, 23.21], [5.63, 8.44, 23.75], [-0.15, 4.16, 23.53], [-9.15, 10.52, 23.12], [0.37, 2.15, 23.83], [2.21, 4.93, 25.46], [-7.86, 8.7, 24.74], [-0.67, 4.12, 7.22], [-4.37, 8.34, 7.26], [3.19, 10.39, 8.49], [0.4, 2.04, 8.3], [-2.52, 4.13, 8.06], [-2.91, 8.39, 8.47], [0.32, 6.27, 8.3], [-2.63, 6.41, 8.48], [-3.97, 8.31, 10.11], [-1.55, 4.01, 9.98], [5.02, 8.48, 9.09], [-4.68, 4.28, 9.98], [-0.24, 6.14, 11.37], [-3.02, 6.1, 11.33], [0.09, 8.41, 11.36], [-0.02, 4.15, 11.33], [3.04, 10.62, 11.33], [0.23, 10.7, 11.35], [-1.54, 3.92, 12.61], [-4.28, 8.23, 12.81], [-4.82, 4.33, 12.9], [4.57, 8.63, 13.1], [2.75, 10.41, 14.34], [-0.0, 2.03, 14.35], [-3.03, 4.16, 14.36], [-3.03, 8.43, 14.36], [-0.0, 6.29, 14.37], [-2.75, 6.46, 14.38], [-4.57, 8.23, 15.62], [-1.25, 3.99, 15.82], [4.28, 8.64, 15.9], [-4.53, 4.4, 16.11], [-0.29, 6.18, 17.35], [-3.03, 6.34, 17.36], [-0.0, 8.47, 17.37], [-0.0, 4.2, 17.37], [3.03, 10.6, 17.38], [0.29, 10.76, 17.39], [-1.54, 4.0, 18.63], [-4.28, 8.3, 18.83], [-4.82, 4.41, 18.91], [4.57, 8.71, 19.11], [2.78, 10.5, 20.33], [-0.04, 2.11, 20.44], [-3.09, 4.19, 20.34], [-3.01, 8.51, 20.34], [-0.01, 6.47, 20.34], [-2.73, 6.54, 20.43], [-4.4, 8.36, 21.71], [-1.57, 3.75, 22.2], [4.49, 8.78, 21.89], [-4.86, 4.16, 21.85], [-0.48, 6.36, 22.99], [-3.16, 6.36, 23.13], [-0.39, 8.44, 23.57], [-0.07, 12.83, 23.45], [2.66, 10.62, 23.29], [-0.12, 10.84, 23.66], [-4.46, 4.44, 24.51], [3.83, 8.63, 24.85], [-4.6, 6.07, 37.58], [-2.21, 14.01, 36.46], [-5.11, 16.04, 35.81], [-6.3, 7.29, 36.16], [-8.11, 8.54, 34.18], [-5.18, 6.49, 33.94], [-5.04, 16.0, 32.09], [-2.02, 13.86, 32.09], [-9.59, 9.6, 32.09], [-5.24, 6.47, 30.08], [-8.19, 8.44, 30.07], [-2.45, 14.24, 27.13], [-5.27, 16.25, 28.26], [-6.62, 7.23, 27.99], [-4.77, 5.74, 26.55], [-10.66, 10.34, 37.58], [3.85, 9.74, 36.46], [0.96, 11.77, 35.81], [-0.24, 3.02, 36.16], [-2.04, 4.27, 34.18], [0.89, 2.22, 33.94], [1.02, 11.73, 32.09], [4.05, 9.59, 32.09], [-3.53, 5.33, 32.09], [0.9, 2.28, 30.07], [-1.93, 4.3, 29.87], [3.73, 9.46, 27.33], [1.09, 11.62, 28.59], [-0.16, 3.45, 28.08], [1.37, 2.5, 26.37], [-1.56, 10.34, 37.58], [-5.25, 9.74, 36.46], [-8.14, 11.77, 35.81], [-3.27, 11.56, 36.16], [-5.07, 12.81, 34.18], [-2.15, 10.76, 33.94], [-8.07, 11.73, 32.09], [-5.05, 9.59, 32.09], [-6.56, 13.87, 32.09], [-2.11, 10.82, 30.03], [-4.93, 12.78, 29.75], [-6.23, 9.39, 26.84], [-8.05, 11.68, 28.59], [-3.06, 12.01, 28.03], [-1.5, 10.66, 26.35], [-7.63, 14.61, 37.58], [0.82, 5.46, 36.46], [-2.08, 7.5, 35.81], [2.8, 7.29, 36.16], [0.99, 8.54, 34.18], [3.92, 6.49, 33.94], [-2.01, 7.46, 32.09], [1.02, 5.32, 32.09], [-0.5, 9.6, 32.09], [3.96, 6.42, 30.1], [1.0, 8.46, 30.08], [0.7, 5.85, 27.26], [-2.32, 7.65, 28.45], [2.63, 7.35, 28.12], [-7.74, 14.38, 26.3]], "relaxed_positions_A": [[-0.67, 12.66, 7.22], [-10.44, 8.34, 7.26], [-2.87, 10.39, 8.49], [0.4, 10.58, 8.3], [-2.52, 12.67, 8.06], [-8.98, 8.39, 8.47], [-5.74, 6.27, 8.3], [-8.7, 6.41, 8.48], [-10.03, 8.31, 10.11], [-1.55, 12.55, 9.98], [-1.05, 8.48, 9.09], [-4.68, 12.82, 9.98], [-6.31, 6.14, 11.37], [-3.02, 14.64, 11.33], [-5.98, 8.41, 11.36], [-0.02, 12.69, 11.33], [-3.02, 10.62, 11.33], [-5.84, 10.7, 11.35], [-1.54, 12.47, 12.61], [-10.35, 8.23, 12.81], [-4.82, 12.87, 12.9], [-1.5, 8.63, 13.1], [-3.32, 10.41, 14.34], [0.0, 10.58, 14.35], [-3.03, 12.7, 14.36], [-9.1, 8.43, 14.36], [-6.07, 6.29, 14.37], [-8.81, 6.46, 14.38], [-10.64, 8.23, 15.62], [-1.25, 12.53, 15.82], [-1.78, 8.64, 15.9], [-4.53, 12.94, 16.11], [-6.35, 6.18, 17.35], [-3.03, 14.88, 17.36], [-6.07, 8.47, 17.37], [0.0, 12.74, 17.37], [-3.03, 10.6, 17.38], [-5.78, 10.76, 17.39], [-1.54, 12.54, 18.63], [-10.35, 8.3, 18.83], [-4.82, 12.95, 18.91], [-1.5, 8.71, 19.11], [-3.25, 10.49, 20.34], [-0.01, 10.66, 20.42], [-3.03, 12.83, 20.32], [-9.07, 8.48, 20.36], [-6.02, 6.4, 20.41], [-8.77, 6.51, 20.35], [-10.43, 8.31, 21.76], [-1.52, 12.72, 21.97], [-1.53, 8.77, 21.77], [-4.63, 13.2, 22.27], [-6.23, 6.26, 23.19], [-8.93, 6.49, 23.3], [-6.13, 8.58, 23.49], [-6.16, 12.77, 23.42], [-3.06, 10.72, 23.06], [-5.75, 10.72, 23.1], [-1.46, 12.88, 24.85], [-2.26, 8.65, 24.48], [-6.74, 12.66, 7.22], [1.7, 8.34, 7.26], [-8.94, 10.39, 8.49], [-5.67, 10.58, 8.3], [-8.58, 12.67, 8.06], [3.16, 8.39, 8.47], [-5.74, 14.81, 8.3], [3.43, 6.41, 8.48], [2.1, 8.31, 10.11], [-7.62, 12.55, 9.98], [-7.12, 8.48, 9.09], [1.39, 4.28, 9.98], [-6.31, 14.68, 11.37], [3.05, 6.1, 11.33], [-5.98, 16.95, 11.36], [-6.08, 12.69, 11.33], [-9.09, 10.62, 11.33], [0.23, 2.16, 11.35], [-7.6, 12.47, 12.61], [1.78, 8.23, 12.81], [1.25, 4.33, 12.9], [-7.56, 8.63, 13.1], [-9.39, 10.41, 14.34], [-6.07, 10.58, 14.35], [-9.1, 12.7, 14.36], [3.03, 8.43, 14.36], [-6.07, 14.83, 14.37], [3.32, 6.46, 14.38], [1.5, 8.23, 15.62], [-7.32, 12.53, 15.82], [-7.85, 8.64, 15.9], [1.54, 4.4, 16.11], [-6.35, 14.72, 17.35], [3.03, 6.34, 17.36], [-6.07, 17.01, 17.37], [-6.07, 12.74, 17.37], [-9.1, 10.6, 17.38], [0.29, 2.22, 17.39], [-7.6, 12.54, 18.63], [1.78, 8.3, 18.83], [1.25, 4.41, 18.91], [-7.56, 8.71, 19.11], [-9.3, 10.47, 20.4], [-6.06, 10.61, 20.36], [-9.14, 12.77, 20.32], [3.04, 8.52, 20.38], [-6.09, 15.01, 20.52], [3.28, 6.53, 20.42], [1.58, 8.45, 21.69], [-7.48, 12.51, 21.96], [-7.58, 8.62, 21.85], [1.27, 4.3, 22.08], [-6.86, 14.78, 23.36], [2.64, 6.42, 23.2], [5.64, 8.38, 23.75], [-0.12, 4.14, 23.53], [-9.11, 10.62, 23.17], [0.37, 2.13, 23.62], [2.22, 4.64, 25.15], [-7.86, 8.78, 24.72], [-0.67, 4.12, 7.22], [-4.37, 8.34, 7.26], [3.19, 10.39, 8.49], [0.4, 2.04, 8.3], [-2.52, 4.13, 8.06], [-2.91, 8.39, 8.47], [0.32, 6.27, 8.3], [-2.63, 6.41, 8.48], [-3.97, 8.31, 10.11], [-1.55, 4.01, 9.98], [5.02, 8.48, 9.09], [-4.68, 4.28, 9.98], [-0.24, 6.14, 11.37], [-3.02, 6.1, 11.33], [0.09, 8.41, 11.36], [-0.02, 4.15, 11.33], [3.04, 10.62, 11.33], [0.23, 10.7, 11.35], [-1.54, 3.92, 12.61], [-4.28, 8.23, 12.81], [-4.82, 4.33, 12.9], [4.57, 8.63, 13.1], [2.75, 10.41, 14.34], [0.0, 2.03, 14.35], [-3.03, 4.16, 14.36], [-3.03, 8.43, 14.36], [0.0, 6.29, 14.37], [-2.75, 6.46, 14.38], [-4.57, 8.23, 15.62], [-1.25, 3.99, 15.82], [4.28, 8.64, 15.9], [-4.53, 4.4, 16.11], [-0.29, 6.18, 17.35], [-3.03, 6.34, 17.36], [0.0, 8.47, 17.37], [0.0, 4.2, 17.37], [3.03, 10.6, 17.38], [0.29, 10.76, 17.39], [-1.54, 4.0, 18.63], [-4.28, 8.3, 18.83], [-4.82, 4.41, 18.91], [4.57, 8.71, 19.11], [2.79, 10.5, 20.31], [-0.04, 2.07, 20.54], [-3.08, 4.18, 20.37], [-3.0, 8.51, 20.35], [-0.02, 6.45, 20.39], [-2.74, 6.54, 20.42], [-4.42, 8.36, 21.69], [-1.59, 3.79, 22.2], [4.46, 8.74, 21.87], [-4.82, 4.25, 21.81], [-0.44, 6.36, 23.05], [-3.15, 6.37, 23.18], [-0.38, 8.44, 23.57], [-0.08, 12.81, 23.4], [2.67, 10.62, 23.33], [-0.08, 10.82, 23.38], [-4.5, 4.37, 24.47], [3.82, 8.58, 24.8], [-4.62, 5.81, 37.49], [-2.24, 13.74, 36.37], [-5.13, 15.78, 35.72], [-6.33, 7.02, 36.07], [-8.13, 8.28, 34.09], [-5.2, 6.22, 33.85], [-5.06, 15.74, 32.0], [-2.04, 13.6, 32.0], [-9.62, 9.34, 32.0], [-5.19, 6.26, 30.02], [-8.18, 8.21, 29.98], [-2.37, 13.9, 27.19], [-5.23, 15.96, 28.1], [-6.64, 7.09, 27.99], [-4.78, 5.62, 26.55], [-10.68, 10.08, 37.49], [3.83, 9.47, 36.37], [0.93, 11.51, 35.72], [-0.26, 2.75, 36.07], [-2.06, 4.01, 34.09], [0.86, 1.95, 33.85], [1.0, 11.47, 32.0], [4.03, 9.33, 32.0], [-3.55, 5.07, 32.0], [0.86, 1.98, 29.97], [-1.98, 4.02, 29.77], [3.75, 9.3, 27.31], [0.99, 11.42, 28.48], [-0.3, 3.0, 27.93], [1.35, 2.09, 26.3], [-1.59, 10.08, 37.49], [-5.27, 9.47, 36.37], [-8.17, 11.51, 35.72], [-3.29, 11.29, 36.07], [-5.1, 12.55, 34.09], [-2.17, 10.49, 33.85], [-8.1, 11.47, 32.0], [-5.07, 9.33, 32.0], [-6.58, 13.61, 32.0], [-2.17, 10.52, 29.99], [-5.04, 12.49, 29.68], [-6.28, 9.27, 26.87], [-8.2, 11.5, 28.51], [-3.23, 11.67, 27.98], [-1.63, 10.39, 26.38], [-7.65, 14.35, 37.49], [0.8, 5.2, 36.37], [-2.1, 7.24, 35.72], [2.77, 7.02, 36.07], [0.97, 8.28, 34.09], [3.9, 6.22, 33.85], [-2.03, 7.19, 32.0], [0.99, 5.06, 32.0], [-0.52, 9.34, 32.0], [3.93, 6.19, 29.99], [0.97, 8.22, 29.92], [0.71, 5.46, 27.15], [-2.2, 7.33, 28.36], [2.62, 7.06, 27.97], [-7.83, 14.17, 26.26]], "largest_force_eV_per_A": 0.1}, "notes_on_the_results": {"warnings": ["Ba₂BiSbO₆'s bare levels, and so the dipole, are those of its partly filled plane, and may be far from a real surface's. So may the line-up, where the crystals hardly bond.", "Ba₃SnO has few states at its Fermi level, which its faces, strain or doping can therefore move, and it's calculated without spin–orbit coupling.", "The joined cell has rearranged, moving an atom of O in Ba₂BiSbO₆ by 3.4 Å and an atom of Ba in Ba₃SnO by 1.7 Å, and another search could end elsewhere.", "The crystals have begun to react or mix, and the values include that. These atoms have lost at least half of their shortest bonds to their own crystal, and are bonded to the other: 1 O of Ba₂BiSbO₆ (from Sb to Ba) and 1 Ba of Ba₃SnO (from O to O).", "The comparison with measurements had no search of the whole zone, and took every spin–orbit shift from r²SCAN, so it doesn't test how the edges of Ba₂BiSbO₆ are found here."]}, "run_times": ["structure search with the learned potential PET-MAD and D3 (240 atoms): 978 s on 16 vCPUs (AMD EPYC).", "r²SCAN+rVV10 potentials and edges of a bulk crystal in our DFT code (10 atoms): 5 s on 16 vCPUs (AMD EPYC).", "HSE06 band edges of a bulk crystal in our DFT code (10 atoms): 11 s on 16 vCPUs (Intel Xeon).", "r²SCAN+rVV10 relaxation of a slab in our DFT code, 2 runs (240 atoms): 3,855 to 6,481 s each on 16 vCPUs (AMD EPYC).", "r²SCAN+rVV10 relaxation of a slab in our DFT code, 4 runs (180 to 240 atoms): 284 to 2,788 s each on 16 vCPUs (AMD EPYC).", "r²SCAN+rVV10 single point of a slab in our DFT code, 4 runs (180 to 240 atoms): 215 to 678 s each on 60 vCPUs (AMD EPYC, Intel Xeon).", "r²SCAN+rVV10 relaxation of a slab in our DFT code (60 atoms): 181 s on 16 vCPUs (AMD EPYC).", "r²SCAN+rVV10 single point of a slab in our DFT code (60 atoms): 447 s on 16 vCPUs (AMD EPYC).", "HSE06 band edges of Ba₂BiSbO₆, at listed points and over the zone, in our DFT code (10 atoms): 13 s on 16 vCPUs (AMD EPYC).", "HSE06 band edges of Ba₂BiSbO₆ over the zone, without and with spin–orbit coupling, each started from r²SCAN, in our DFT code (10 atoms): 150 s on 16 vCPUs (Intel Xeon)."]}